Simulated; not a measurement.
{"formula": "KNbS3", "space_group": "P2_1/m", "property": "band gap", "method": {"name": "HSE06, without phonons or spin–orbit coupling, but for the values that name the coupling", "program": "dft", "known_error": "In our tests on 150 semiconductors to which it gave 1 to 4 eV, HSE06 missed the measured gap by 0.3 eV on average, and was up to about 1 eV too narrow in ionic ones."}, "notes": ["HSE06's band edges were sought on its k-mesh, at points where the ground state's bands lie at or near their edges, and where its own levels pointed to a narrower gap. So a place that symmetry doesn't fix is usually taken from those bands, and is only rough.", "Coordinates of k are in the reciprocal axes of the conventional cell."], "caution": "The crystal's structure or ground state is in some doubt; see the notes after the results.", "values": {"band_gap_eV": 1.19, "gap_type": "indirect", "valence_top_at": "near k = (0.35, 0, −0.47)", "conduction_bottom_at": "zone-boundary point k = (0, 0, 0.5)", "least_direct_gap_eV": 1.26, "least_direct_gap_at": "near k = (0.3, 0, −0.48)", "band_gap_with_spin_orbit_eV": 1.19}, "structure": {"cell": {"a": 6.406, "b": 6.516, "c": 6.213, "beta": 99.67}, "sites": [["K", "2e", 0.1393, 0.25, 0.3279], ["Nb", "2e", 0.5843, 0.25, 0.9439], ["S", "2e", 0.8857, 0.25, 0.816], ["S", "4f", 0.3716, 0.5098, 0.7467]], "relaxed_in": "r²SCAN+rVV10", "starting_structure": "a guess, made by putting other elements into a known structure and scaling its cell"}, "ground_state": {"method": "r²SCAN+rVV10", "program": "dft", "energy_above_hull_meV_per_atom": 33, "band_gap_eV": 0.69, "magnetic_order": "none"}, "notes_on_the_results": {"notes": ["Spin–orbit coupling doesn't change the gap in r²SCAN on this structure, and so is taken not to change HSE06's.", "The remaining notes are on the crystal's structure and ground state.", "The crystal's relaxation moved far from the starting structure."]}, "run_times": {"this_property": ["HSE06 single point with band energies (10 atoms, 60 k-points, bands at 5 k-points): 27 s on 16 vCPUs (Intel Xeon).", "HSE06 single point (10 atoms, 60 k-points): 16 s on 16 vCPUs (Intel Xeon).", "r²SCAN single point, 2 runs (10 atoms): 10 s (36 k-points) and 19 s (150 k-points) on 4 vCPUs (Intel Xeon).", "r²SCAN single point with band energies (10 atoms, 90 k-points, bands at 176 k-points): 12 s on 16 vCPUs (Intel Xeon).", "r²SCAN single point with band energies, 2 runs (10 atoms, 90 k-points): 20 s (bands at 30 k-points) and 21 s (bands at 45 k-points) on 4 vCPUs (Intel Xeon).", "r²SCAN+SOC single point with band energies (10 atoms, 60 k-points, with a search for the band edges over many further k-points): 17 s on 16 vCPUs (Intel Xeon).", "Together these used 24 vCPU-minutes.", "Of these, the runs added for a study of the band edges with spin–orbit coupling (methods run: r²SCAN, r²SCAN+SOC) used 12 vCPU-minutes.", "A calculation may also rest on runs that weren't added for it."]}}